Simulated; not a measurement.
{"formula": "La5AgSi3", "space_group": "P-62m", "property": "Bader charges", "method": {"name": "r²SCAN, with Bader's analysis of the density", "program": "our DFT code", "known_error": "In our tests on over 100 crystals, our DFT code's and VASP's mean charges of an element differed by 0.01 e in the median, and by about 0.3 e at most, in perchlorates, where our DFT code's match a calculation with all the electrons."}, "notes": ["Sites are numbered by element in the order of the structure's list, and are given only where an element's atoms differ by 0.05 e or more.", "A Bader charge is not an oxidation state: in a salt it's usually smaller, and in an alloy it also counts how the atoms share the space.", "Our own script averages the atoms' charges, and gives any maximum of the density on a bond between two like atoms of a non-metal or metalloid to those atoms.", "Electrons between the atoms, as in an electride, count as an atom's unless the density has a maximum there.", "The remaining notes are on the crystal's structure and ground state.", "r²SCAN can give a metal moments that are too large, or that the real one lacks, and can choose the wrong order."], "structure": {"cell": {"a": 9.279, "c": 6.756}, "sites": [["La", "3f", 0.2697, 0, 0], ["La", "3g", 0.7016, 0, 0.5], ["La", "4h", "1/3", "2/3", 0.2329], ["Ag", "2e", 0, 0, 0.2892], ["Si", "3f", 0.6174, 0, 0], ["Si", "3g", 0.3656, 0, 0.5]], "relaxed_in": "r²SCAN", "starting_structure": "a guess, made by putting other elements into another crystal's structure, and relaxing or resizing it with learned potentials"}, "values": {"mean_charges_e": {"La": 1.25, "Ag": -0.77, "Si": -1.82}, "charges_of_unlike_sites_e": {"La1": 1.39, "La2": 1.34, "La3": 1.08, "Si1": -1.86, "Si2": -1.79}, "mean_basin_volumes_Å3": {"La": 24.7, "Ag": 25.8, "Si": 34.1}}, "ground_state": {"method": "r²SCAN", "program": "our DFT code", "energy_above_hull_meV_per_atom": 91, "magnetic_order": "ferromagnetic"}, "notes_on_the_results": {"notes": ["The remaining notes are on the crystal's structure and ground state.", "The crystal's relaxation began in space group P6_3/mcm with 18 atoms in the primitive cell, and didn't keep that symmetry."]}, "run_times": {"this_property": ["Our DFT code, r²SCAN single point with Bader charges (36 atoms, 144 k-points, spin-polarised): 5.7 min on 16 vCPUs (Intel Xeon)."]}}